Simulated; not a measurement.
{"series": "Ordered monolayers: R = 11-aminoundecyl; bare AlN(10-10); 2.59 molecules per nm²", "what_changes": "the head", "about": "These values are gathered from the members' own records, and the series may have further members that aren't given here. A pair of members is compared in the methods that have both. The methods disagree on it if two put it in opposite orders, each by more than any stated margin, and it's otherwise too close to tell if one is within that margin. Signs are counted likewise. A percentage is null where the mean size is within the margin. Agreement between methods doesn't show that they're right.", "quantities": [{"quantity": "the energy of the equation, per molecule, in eV", "methods_and_checks": ["Plane-wave PAW DFT in VASP 6.6.1, at 0 K with no vibrations. rev-vdW-DF2 relaxed the structures, and r²SCAN+rVV10, optB88-vdW and BEEF-vdW are single points on those. These calculations missed our marks against measured monolayers, as their changes of work function are off by 69 to 87%, mostly too negative, and their energies are unchecked. A second, harder search of 55 random layers found a packing over 0.1 eV lower for 3 of them, by up to 0.3 eV (16%). It moved their changes of work function, which depend strongly on the packing, by about 0.14 eV (12%) on average, and by up to 1.6 eV."], "members": [{"member": "R–COOH → RCOO* + H*", "rev-vdW-DF2": -5.38, "r²SCAN+rVV10": -5.68, "optB88-vdW": -5.88, "BEEF-vdW": -5.09}, {"member": "R–PO(OH)₂ → RPO₃H* + H*", "note": "Protons moved as it relaxed. In each cell the molecules have given 4 to the face, where by the equation they give 2. The values are of the relaxed structure.", "rev-vdW-DF2": -7.29, "r²SCAN+rVV10": -7.7, "optB88-vdW": -7.86, "BEEF-vdW": -6.89}, {"member": "R–SH → RS* + H*", "rev-vdW-DF2": -3.92, "r²SCAN+rVV10": -4.09, "optB88-vdW": -4.33, "BEEF-vdW": -3.53}], "agreement": {"margin": 0.1, "all methods": {"on_each_member's_sign": {"agree": 3, "disagree": 0}, "on_each_pair's_order": {"agree": 3, "disagree": 0}}, "r²SCAN+rVV10 against rev-vdW-DF2": {"on_each_member's_sign": {"agree": 3, "disagree": 0}, "on_each_pair's_order": {"agree": 3, "disagree": 0}, "mean_difference": -0.293, "mean_absolute_difference_as_percent_of_the_mean_size": 5.3, "mean_absolute_difference_in_changes_between_members_as_percent_of_their_mean_size": 7.1}, "optB88-vdW against rev-vdW-DF2": {"on_each_member's_sign": {"agree": 3, "disagree": 0}, "on_each_pair's_order": {"agree": 3, "disagree": 0}, "mean_difference": -0.493, "mean_absolute_difference_as_percent_of_the_mean_size": 8.9, "mean_absolute_difference_in_changes_between_members_as_percent_of_their_mean_size": 4.7}, "BEEF-vdW against rev-vdW-DF2": {"on_each_member's_sign": {"agree": 3, "disagree": 0}, "on_each_pair's_order": {"agree": 3, "disagree": 0}, "mean_difference": 0.36, "mean_absolute_difference_as_percent_of_the_mean_size": 6.5, "mean_absolute_difference_in_changes_between_members_as_percent_of_their_mean_size": 3.3}}}, {"quantity": "the change of work function, in eV", "methods_and_checks": ["Plane-wave PAW DFT in VASP 6.6.1, at 0 K with no vibrations. rev-vdW-DF2 relaxed the structures, and r²SCAN+rVV10, optB88-vdW and BEEF-vdW are single points on those. These calculations missed our marks against measured monolayers, as their changes of work function are off by 69 to 87%, mostly too negative, and their energies are unchecked. A second, harder search of 55 random layers found a packing over 0.1 eV lower for 3 of them, by up to 0.3 eV (16%). It moved their changes of work function, which depend strongly on the packing, by about 0.14 eV (12%) on average, and by up to 1.6 eV."], "members": [{"member": "R–COOH → RCOO* + H*", "rev-vdW-DF2": -1.41, "r²SCAN+rVV10": -1.43, "optB88-vdW": -1.42, "BEEF-vdW": -1.34}, {"member": "R–PO(OH)₂ → RPO₃H* + H*", "note": "Protons moved as it relaxed. In each cell the molecules have given 4 to the face, where by the equation they give 2. The values are of the relaxed structure.", "rev-vdW-DF2": 0.83, "r²SCAN+rVV10": 0.94, "optB88-vdW": 0.85, "BEEF-vdW": 1.0}, {"member": "R–SH → RS* + H*", "rev-vdW-DF2": -1.44, "r²SCAN+rVV10": -1.42, "optB88-vdW": -1.43, "BEEF-vdW": -1.34}], "agreement": {"margin": 0.3, "all methods": {"on_each_member's_sign": {"agree": 3, "disagree": 0}, "on_each_pair's_order": {"agree": 2, "disagree": 0, "too_close_to_tell": 1}}, "r²SCAN+rVV10 against rev-vdW-DF2": {"on_each_member's_sign": {"agree": 3, "disagree": 0}, "on_each_pair's_order": {"agree": 2, "disagree": 0, "too_close_to_tell": 1}, "mean_difference": 0.0367, "mean_absolute_difference_as_percent_of_the_mean_size": 4.1, "mean_absolute_difference_in_changes_between_members_as_percent_of_their_mean_size": 5.7}, "optB88-vdW against rev-vdW-DF2": {"on_each_member's_sign": {"agree": 3, "disagree": 0}, "on_each_pair's_order": {"agree": 2, "disagree": 0, "too_close_to_tell": 1}, "mean_difference": 0.00667, "mean_absolute_difference_as_percent_of_the_mean_size": 1.1, "mean_absolute_difference_in_changes_between_members_as_percent_of_their_mean_size": 1.3}, "BEEF-vdW against rev-vdW-DF2": {"on_each_member's_sign": {"agree": 3, "disagree": 0}, "on_each_pair's_order": {"agree": 2, "disagree": 0, "too_close_to_tell": 1}, "mean_difference": 0.113, "mean_absolute_difference_as_percent_of_the_mean_size": 9.2, "mean_absolute_difference_in_changes_between_members_as_percent_of_their_mean_size": 4.4}}}]}